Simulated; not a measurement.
{"subject": "Diffusion of Cu's own atoms along the Σ3 (112)[1-10] symmetric tilt boundary of Cu (fcc)", "series": ["Solutes and the host's own atoms diffusing along the Σ3 (112)[1-10] symmetric tilt boundary of Cu (fcc), in which the moving element changes", "Diffusion of the host's own atoms along grain boundaries of Cu (fcc), in which the boundary changes", "Diffusion of the host's own atoms along the Σ3 (112)[1-10] symmetric tilt boundary of metals, in which the host changes"], "method": "Plane-wave PAW r²SCAN, at a cutoff of 450 eV, with no spin–orbit coupling, zero-point energy, tunnelling or entropy. The periodic cell has 232 sites and one defect, 8.0 Å from its images. Its size is fixed, as are the atoms at its second boundary, 21.3 Å away. The perfect crystal's cell has 108 sites, and meshes that are about as dense. A learned potential proposed the defect's forms and the hops between them, some of several atoms at once, within about 4.5 Å of the boundary. An optimiser of ours then relaxed on r²SCAN's forces the forms that might be lowest, and the forms and saddles of the lowest routes, aiming at 0.03 eV/Å, on 6 k-points and with a Gaussian smearing of 0.25 eV. Those runs had no spin. Each relaxed hop was traced from end to end, in steps that move no atom by more than about 1 Å, so a short one may have no points but its ends and its top. No frequencies were calculated. Each energy is a single point on 21 k-points, with a search for lower electronic states, extrapolated from a smearing of 0.15 eV. There the program solves a few k-points and interpolates to the rest, and the search's trials take a coarser mesh. The other methods are such single points on r²SCAN's deciding structures, on 21 k-points, scaled to their own volume of Cu: PBEsol (360 eV, lengths × 0.9964) and RPBE (360 eV, lengths × 1.0269). Lengths, charges and moments are r²SCAN's. A route is a chain of hops that carries the defect on without end, at least partly along the named direction, and its migration barrier is its highest point over that defect's lowest form. An activation energy adds the cost of forming that defect, with the host's atoms taken from or given to the perfect crystal.", "known_errors": "In random cases without a gap, a second search, twice as hard and on another potential, changed the easiest direction's value by 0.03 eV on average (2% of the mean value), and by over 0.1 eV in 4 of 32, and the other direction's by 0.02 eV on average (1% of the mean value), and by over 0.1 eV in 3 of 32. In tests, mostly of metals' grain boundaries, a new search in a cell of about twice the area changed the easiest direction's value by 0.15 eV on average (8% of the mean value), and by over 0.1 eV in 7 of 12, and the other direction's by 0.13 eV on average (6% of the mean value), and by over 0.1 eV in 3 of 11. One ordered boundary or interface at 0 K isn't a real one, which is more disordered and has many routes.", "lab_check": "This sort missed its lab check, of activation energies in metals. Differences between guests in one metal were off by 0.41 eV, or 148% of their measured size. Differences between metals' self-diffusion were off by 0.50 eV, or 54% of their measured size. Most guests' measurements are of the triple product, which includes segregation, and were compared with the route's top over the guest in the perfect crystal. The median of three of our higher-energy boundaries stood for a polycrystal. Each was taken in its easiest direction, though a real polycrystal needs the harder ones too.", "clean_boundary": {"method": "r²SCAN", "crystal": "fcc", "sigma": 3, "disorientation_deg": 60.0, "energy_J_m2": 0.657, "excess_volume_A": 0.1, "work_of_separation_J_m2": 2.94, "roomiest_hole_radius_A": 1.91, "roomiest_hole_radius_in_the_bulk_A": 1.79, "repeat_in_coincidence_cells": 1, "found_by": "A search of 1,000 trials on interatomic potentials, ranked by the learned PET-MAD, varied the grains' slide, the boundary's number of atoms and its repeat, at the crystal's composition. r²SCAN relaxed the lowest candidates, and this is the lowest of those that ended soundly, or the simplest that ties with it."}, "doubts": ["Some of these results are doubtful; see the notes after them."], "in_the_perfect_crystal": [{"defect": "the Cu vacancy", "searched": {"PET-MAD": {"starts": 5, "forms": 1, "paths": 1}, "r²SCAN": {"forms": 1, "paths": 1}}, "forms": [{"form": "A", "emptiest_Cu_site_before_it_was_emptied": {"neighbours_A": {"Cu": [2.53, 2.53, 2.53, 2.53, 2.53, 2.53, 2.53, 2.53, 2.53, 2.53, 2.53, 2.53]}, "next_atom_beyond_those_A": 3.58, "Voronoi_volume_A3": 11.4}, "nearest_atom_to_that_site_now_A": 2.5, "over_the_lowest_form_eV": {"r²SCAN": 0.0}}], "formation_energy_eV": {"r²SCAN": 1.16, "PBEsol": 1.26, "RPBE": 1.01}, "main_hops": [{"hop": 1, "between_forms": ["A", "A"], "atoms_that_move_A": [["Cu", 2.47]], "Cu_at_the_top": {"neighbours_A": {"Cu": [2.34, 2.34, 2.34, 2.34, 2.71, 2.72, 2.72, 2.72]}, "next_atom_beyond_those_A": 3.31, "Voronoi_volume_A3": 14.4, "Bader_charge_e": 0.08}, "top_over_its_two_ends_eV": {"r²SCAN": [0.8, 0.8]}, "top_over_the_lowest_form_eV": {"r²SCAN": 0.8}}], "lowest_route_in_any_direction": {"hops_in_a_repeat": 1, "repeat_A": 2.53, "highest_hop": 1, "migration_barrier_eV": {"r²SCAN": 0.8, "PBEsol": 0.81, "RPBE": 0.69}}}, {"defect": "the Cu interstitial", "searched": {"PET-MAD": {"starts": 36, "forms": 2, "paths": 381}, "r²SCAN": {"forms": 1, "paths": 1, "further_tops_looked_at": 4}}, "forms": [{"form": "A", "Cu_atom_farthest_off_a_site": {"neighbours_A": {"Cu": [2.1, 2.23, 2.23, 2.23, 2.23, 2.5, 2.64, 2.64, 2.64, 2.64]}, "next_atom_beyond_those_A": 3.61, "Voronoi_volume_A3": 10.1, "from_the_nearest_Cu_site_A": 1.05, "Bader_charge_e": -0.12}, "host_atoms_well_off_their_sites": 2, "over_the_lowest_form_eV": {"r²SCAN": 0.0}}], "formation_energy_eV": {"r²SCAN": 3.5, "PBEsol": 3.62, "RPBE": 3.05}, "main_hops": [{"hop": 1, "between_forms": ["A", "A"], "atoms_that_move_A": [["Cu", 1.7], ["Cu", 1.7], ["Cu", 1.02], ["Cu", 1.01]], "Cu_at_the_top": {"neighbours_A": {"Cu": [2.13, 2.14, 2.21, 2.21, 2.32, 2.32, 2.59, 2.59]}, "next_atom_beyond_those_A": 3.11, "Voronoi_volume_A3": 10.1, "Bader_charge_e": -0.12}, "top_over_its_two_ends_eV": {"r²SCAN": [0.13, 0.13]}, "top_over_the_lowest_form_eV": {"r²SCAN": 0.13}}], "lowest_route_in_any_direction": {"hops_in_a_repeat": 2, "repeat_A": 7.15, "highest_hop": 1, "migration_barrier_eV": {"r²SCAN": 0.13, "PBEsol": 0.14, "RPBE": 0.12}}}], "at_the_boundary": [{"defect": "the Cu vacancy", "searched": {"PET-MAD": {"starts": 44, "forms": 12, "paths": 43}, "r²SCAN": {"forms": 8, "paths": 4, "further_tops_looked_at": 1}}, "forms": [{"form": "A", "emptiest_Cu_site_before_it_was_emptied": {"height_A": 2.96, "neighbours_A": {"Cu": [2.42, 2.42, 2.43, 2.43, 2.46, 2.46, 2.48, 2.5, 2.5, 2.53, 2.53]}, "next_atom_beyond_those_A": 3.19, "Voronoi_volume_A3": 11.0}, "nearest_atom_to_that_site_now_A": 2.3, "over_the_lowest_form_eV": {"r²SCAN": 0.0}}, {"form": "B", "emptiest_Cu_site_before_it_was_emptied": {"height_A": 0.92, "neighbours_A": {"Cu": [2.42, 2.42, 2.45, 2.45, 2.45, 2.45, 2.49, 2.49, 2.52, 2.53, 2.53, 2.93]}, "next_atom_beyond_those_A": 3.57, "Voronoi_volume_A3": 11.0}, "nearest_atom_to_that_site_now_A": 2.25, "over_the_lowest_form_eV": {"r²SCAN": 0.04}}, {"form": "C", "emptiest_Cu_site_before_it_was_emptied": {"height_A": 0.14, "neighbours_A": {"Cu": [2.41, 2.44, 2.49, 2.49, 2.53, 2.53, 2.54, 2.54, 2.55, 2.55, 2.56]}, "next_atom_beyond_those_A": 3.46, "Voronoi_volume_A3": 11.7}, "nearest_atom_to_that_site_now_A": 2.25, "over_the_lowest_form_eV": {"r²SCAN": 0.16}}, {"form": "D", "emptiest_Cu_site_before_it_was_emptied": {"height_A": 2.53, "neighbours_A": {"Cu": [2.41, 2.46, 2.48, 2.5, 2.5, 2.53, 2.53, 2.53, 2.53, 2.58, 2.58]}, "next_atom_beyond_those_A": 3.49, "Voronoi_volume_A3": 11.7}, "nearest_atom_to_that_site_now_A": 2.24, "over_the_lowest_form_eV": {"r²SCAN": 0.2}}, {"form": "E", "emptiest_Cu_site_before_it_was_emptied": {"height_A": 0.87, "neighbours_A": {"Cu": [2.44, 2.45, 2.45, 2.5, 2.5, 2.53, 2.53, 2.56, 2.71, 2.71, 2.79, 2.79]}, "next_atom_beyond_those_A": 3.19, "Voronoi_volume_A3": 12.0}, "nearest_atom_to_that_site_now_A": 2.34, "over_the_lowest_form_eV": {"r²SCAN": 0.24}}, {"form": "F", "emptiest_Cu_site_before_it_was_emptied": {"height_A": 2.03, "neighbours_A": {"Cu": [2.48, 2.5, 2.5, 2.5, 2.5, 2.52, 2.53, 2.53, 2.53, 2.53, 2.54, 2.54]}, "next_atom_beyond_those_A": 3.54, "Voronoi_volume_A3": 11.3}, "nearest_atom_to_that_site_now_A": 2.4, "over_the_lowest_form_eV": {"r²SCAN": 0.32}}, {"form": "G", "emptiest_Cu_site_before_it_was_emptied": {"height_A": 4.22, "neighbours_A": {"Cu": [2.47, 2.48, 2.53, 2.53, 2.53, 2.53, 2.53, 2.53, 2.53, 2.53, 2.55, 2.55]}, "next_atom_beyond_those_A": 3.54, "Voronoi_volume_A3": 11.4}, "nearest_atom_to_that_site_now_A": 2.4, "over_the_lowest_form_eV": {"r²SCAN": 0.33}}], "formation_energy_eV": {"r²SCAN": 0.79, "PBEsol": 0.86, "RPBE": 0.69}, "main_hops": [{"hop": 1, "between_forms": ["D", "D"], "atoms_that_move_A": [["Cu", 2.42]], "Cu_at_the_top": {"height_A": 2.33, "neighbours_A": {"Cu": [2.38, 2.39, 2.4, 2.48, 2.49, 2.56, 2.58, 2.65, 2.67]}, "next_atom_beyond_those_A": 3.37, "Voronoi_volume_A3": 13.7, "Bader_charge_e": 0.05}, "top_over_its_two_ends_eV": {"r²SCAN": [0.17, 0.17]}, "top_over_the_lowest_form_eV": {"r²SCAN": 0.37}}, {"hop": 2, "between_forms": ["C", "E"], "atoms_that_move_A": [["Cu", 2.23]], "Cu_at_the_top": {"height_A": 0.15, "neighbours_A": {"Cu": [2.39, 2.4, 2.4, 2.41, 2.66, 2.66, 2.8, 2.81, 2.84, 2.93]}, "next_atom_beyond_those_A": 3.28, "Voronoi_volume_A3": 14.5, "Bader_charge_e": 0.07}, "top_over_its_two_ends_eV": {"r²SCAN": [0.4, 0.31]}, "top_over_the_lowest_form_eV": {"r²SCAN": 0.56}}, {"hop": 3, "between_forms": ["B", "E"], "atoms_that_move_A": [["Cu", 2.18]], "Cu_at_the_top": {"height_A": 1.07, "neighbours_A": {"Cu": [2.31, 2.38, 2.42, 2.43, 2.5, 2.66, 2.75]}, "next_atom_beyond_those_A": 2.93, "Voronoi_volume_A3": 14.3, "Bader_charge_e": 0.08}, "top_over_its_two_ends_eV": {"r²SCAN": [0.62, 0.42]}, "top_over_the_lowest_form_eV": {"r²SCAN": 0.67}}, {"hop": 4, "between_forms": ["B", "C"], "atoms_that_move_A": [["Cu", 2.44]], "Cu_at_the_top": {"height_A": 0.4, "neighbours_A": {"Cu": [2.32, 2.34, 2.34, 2.34, 2.52, 2.54]}, "next_atom_beyond_those_A": 2.85, "Voronoi_volume_A3": 13.5, "Bader_charge_e": 0.06}, "top_over_its_two_ends_eV": {"r²SCAN": [0.62, 0.51]}, "top_over_the_lowest_form_eV": {"r²SCAN": 0.67}}], "lowest_route_along_[1-10]": {"hops_in_a_repeat": 1, "repeat_A": {"[1-10]": 2.53, "[11-1]": 0.0}, "highest_hop": 1, "migration_barrier_eV": {"r²SCAN": 0.37, "PBEsol": 0.39, "RPBE": 0.31}}, "lowest_route_along_[11-1]": {"hops_in_a_repeat": 3, "repeat_A": {"[1-10]": 2.53, "[11-1]": 6.19}, "highest_hop": 4, "migration_barrier_eV": {"r²SCAN": 0.67, "PBEsol": 0.69, "RPBE": 0.56}}}, {"defect": "the Cu interstitial", "searched": {"PET-MAD": {"starts": 129, "forms": 7, "paths": 181}, "r²SCAN": {"forms": 5, "paths": 6, "further_tops_looked_at": 29}}, "forms": [{"form": "A", "Cu_atom_farthest_off_a_site": {"height_A": 0.1, "neighbours_A": {"Cu": [2.2, 2.22, 2.3, 2.35, 2.37, 2.46, 2.48, 2.48, 2.7, 2.76]}, "next_atom_beyond_those_A": 3.35, "Voronoi_volume_A3": 10.7, "from_the_nearest_Cu_site_A": 1.37, "Bader_charge_e": -0.09}, "host_atoms_well_off_their_sites": 2, "over_the_lowest_form_eV": {"r²SCAN": 0.0}}, {"form": "B", "Cu_atom_farthest_off_a_site": {"height_A": 1.09, "neighbours_A": {"Cu": [2.21, 2.22, 2.3, 2.35, 2.37, 2.46, 2.48, 2.49, 2.7, 2.75]}, "next_atom_beyond_those_A": 3.37, "Voronoi_volume_A3": 10.7, "from_the_nearest_Cu_site_A": 1.62, "Bader_charge_e": -0.09}, "host_atoms_well_off_their_sites": 3, "over_the_lowest_form_eV": {"r²SCAN": 0.01}}, {"form": "C", "Cu_atom_farthest_off_a_site": {"height_A": 1.1, "neighbours_A": {"Cu": [2.2, 2.24, 2.25, 2.39, 2.4, 2.41, 2.42, 2.47]}, "next_atom_beyond_those_A": 2.74, "Voronoi_volume_A3": 10.7, "from_the_nearest_Cu_site_A": 1.81, "Bader_charge_e": -0.1}, "host_atoms_well_off_their_sites": 5, "over_the_lowest_form_eV": {"r²SCAN": 0.02}}, {"form": "D", "Cu_atom_farthest_off_a_site": {"height_A": 0.24, "neighbours_A": {"Cu": [2.23, 2.26, 2.32, 2.39, 2.43, 2.44, 2.47, 2.49, 2.53]}, "next_atom_beyond_those_A": 3.3, "Voronoi_volume_A3": 11.3, "from_the_nearest_Cu_site_A": 1.32, "Bader_charge_e": -0.05}, "host_atoms_well_off_their_sites": 4, "over_the_lowest_form_eV": {"r²SCAN": 0.47}}], "formation_energy_eV": {"r²SCAN": 1.27, "PBEsol": 1.35, "RPBE": 1.12}, "main_hops": [{"hop": 1, "between_forms": ["B", "C"], "atoms_that_move_A": [["Cu", 0.28]], "Cu_at_the_top": {"height_A": 1.1, "neighbours_A": {"Cu": [2.2, 2.24, 2.25, 2.39, 2.4, 2.41, 2.42, 2.47]}, "next_atom_beyond_those_A": 2.74, "Voronoi_volume_A3": 10.7, "Bader_charge_e": -0.1}, "top": "Its higher end, as no barrier was found between the two.", "top_over_its_two_ends_eV": {"r²SCAN": [0.01, 0.0]}, "top_over_the_lowest_form_eV": {"r²SCAN": 0.02}}, {"hop": 2, "between_forms": ["A", "C"], "atoms_that_move_A": [["Cu", 1.77], ["Cu", 1.7]], "Cu_at_the_top": {"height_A": 1.22, "neighbours_A": {"Cu": [2.2, 2.26, 2.31, 2.4, 2.42, 2.47, 2.53, 2.55]}, "next_atom_beyond_those_A": 2.81, "Voronoi_volume_A3": 11.5, "Bader_charge_e": -0.03}, "top_over_its_two_ends_eV": {"r²SCAN": [0.38, 0.36]}, "top_over_the_lowest_form_eV": {"r²SCAN": 0.38}}, {"hop": 3, "between_forms": ["A", "B"], "atoms_that_move_A": [["Cu", 1.7], ["Cu", 1.6]], "Cu_at_the_top": {"height_A": 0.69, "neighbours_A": {"Cu": [2.24, 2.26, 2.26, 2.41, 2.44, 2.44, 2.44]}, "next_atom_beyond_those_A": 2.7, "Voronoi_volume_A3": 11.6, "Bader_charge_e": -0.03}, "top_over_its_two_ends_eV": {"r²SCAN": [0.39, 0.38]}, "top_over_the_lowest_form_eV": {"r²SCAN": 0.39}}, {"hop": 4, "between_forms": ["B", "C"], "atoms_that_move_A": [["Cu", 2.86]], "Cu_at_the_top": {"height_A": 1.03, "neighbours_A": {"Cu": [2.16, 2.25, 2.32, 2.32, 2.33]}, "next_atom_beyond_those_A": 2.66, "Voronoi_volume_A3": 11.6, "Bader_charge_e": -0.01}, "top_over_its_two_ends_eV": {"r²SCAN": [0.38, 0.37]}, "top_over_the_lowest_form_eV": {"r²SCAN": 0.39}}], "lowest_route_along_[1-10]": {"hops_in_a_repeat": 2, "repeat_A": {"[1-10]": 2.53, "[11-1]": 0.0}, "highest_hop": 4, "migration_barrier_eV": {"r²SCAN": 0.39, "PBEsol": 0.39, "RPBE": 0.33}}, "lowest_route_along_[11-1]": {"hops_in_a_repeat": 3, "repeat_A": {"[1-10]": 2.53, "[11-1]": 6.19}, "highest_hop": 3, "migration_barrier_eV": {"r²SCAN": 0.39, "PBEsol": 0.42, "RPBE": 0.34}}}], "result": {"in the perfect crystal": {"carried_in_r²SCAN_by": "the Cu vacancy", "activation_energy_eV": {"r²SCAN": 1.96, "PBEsol": 2.07, "RPBE": 1.69}}, "along [1-10]": {"carried_in_r²SCAN_by": "the Cu vacancy", "activation_energy_eV": {"r²SCAN": 1.16, "PBEsol": 1.26, "RPBE": 0.99}}, "along [11-1]": {"carried_in_r²SCAN_by": "the Cu vacancy", "activation_energy_eV": {"r²SCAN": 1.46, "PBEsol": 1.55, "RPBE": 1.24}}, "easiest_direction_less_the_perfect_crystal_eV": {"r²SCAN": -0.8, "PBEsol": -0.81, "RPBE": -0.7}, "agreement": "The methods agree on the sign. In r²SCAN, PBEsol and RPBE the activation energy is lower along the boundary. They span 0.11 eV, or 14% of the largest.", "log10_rates": {"about": "The common logarithm of (kT/h) exp(−E/kT), per second, with that activation energy as E. The prefactor is assumed, and entropies and correlation are left out, so it may be off by a few powers of ten.", "at_100_C": {"easiest direction": {"r²SCAN": -2.8, "PBEsol": -4.1, "RPBE": -0.5, "spread": 3.6}, "perfect crystal": {"r²SCAN": -13.6, "PBEsol": -15.1, "RPBE": -9.9, "spread": 5.2}}, "at_400_C": {"easiest direction": {"r²SCAN": 4.5, "PBEsol": 3.7, "RPBE": 5.7, "spread": 2.0}, "perfect crystal": {"r²SCAN": -1.5, "PBEsol": -2.4, "RPBE": 0.5, "spread": 2.9}}}}, "structures": {"of": "the Cu vacancy, at the boundary, relaxed in r²SCAN", "cell_A": [[5.0567, 6.1932, 0.0], [-5.0567, 6.1932, 0.0], [0.0, 0.0, 42.5377]], "boundary_at_z_A": 21.27, "symbols": "Cu Cu Cu Cu Cu Cu Cu Cu Cu Cu Cu Cu Cu Cu Cu Cu Cu Cu Cu Cu Cu Cu Cu Cu Cu Cu Cu Cu Cu Cu Cu Cu Cu Cu Cu Cu Cu Cu Cu Cu Cu Cu Cu Cu Cu Cu Cu Cu Cu Cu Cu Cu Cu Cu Cu Cu Cu Cu Cu Cu Cu Cu Cu Cu Cu Cu Cu Cu Cu Cu Cu Cu Cu Cu Cu Cu Cu Cu Cu Cu Cu Cu Cu Cu Cu Cu Cu Cu Cu Cu Cu Cu Cu Cu Cu Cu Cu Cu Cu Cu Cu Cu Cu Cu Cu Cu Cu Cu Cu Cu Cu Cu Cu Cu Cu Cu Cu Cu Cu Cu Cu Cu Cu Cu Cu Cu Cu Cu Cu Cu Cu Cu Cu Cu Cu Cu Cu Cu Cu Cu Cu Cu Cu Cu Cu Cu Cu Cu Cu Cu Cu Cu Cu Cu Cu Cu Cu Cu Cu Cu Cu Cu Cu Cu Cu Cu Cu Cu Cu Cu Cu Cu Cu Cu Cu Cu Cu Cu Cu Cu Cu Cu Cu Cu Cu Cu Cu Cu Cu Cu Cu Cu Cu Cu Cu Cu Cu Cu Cu Cu Cu Cu Cu Cu Cu Cu Cu Cu Cu Cu Cu Cu Cu Cu Cu Cu Cu Cu Cu Cu Cu Cu Cu Cu Cu Cu Cu Cu Cu Cu Cu", "lowest_form_A": [[-1.26, 10.34, 0.87], [-2.53, 6.25, 0.92], [-2.53, 9.82, 40.98], [-1.26, 11.95, 41.42], [-1.26, 8.12, 42.4], [1.26, 4.15, 0.87], [0.0, 0.06, 0.92], [0.0, 3.63, 40.98], [1.26, 5.76, 41.42], [1.26, 1.93, 42.4], [1.26, 10.34, 0.87], [0.0, 6.25, 0.92], [0.0, 9.82, 40.98], [1.26, 11.95, 41.42], [1.26, 8.12, 42.4], [3.79, 10.34, 0.87], [2.53, 6.25, 0.92], [2.53, 9.82, 40.98], [3.79, 11.95, 41.42], [3.79, 8.12, 42.4], [-2.53, 8.52, 2.03], [-1.26, 6.57, 2.96], [-2.52, 10.68, 3.26], [-1.26, 8.71, 4.22], [-2.52, 6.65, 5.04], [-1.26, 10.78, 5.58], [-2.52, 8.74, 6.42], [-1.26, 6.67, 7.18], [-2.53, 10.8, 7.83], [-1.26, 8.74, 8.61], [-2.53, 6.68, 9.35], [-1.26, 10.81, 10.04], [-2.53, 8.75, 10.8], [-1.26, 6.68, 11.53], [-2.53, 10.81, 12.24], [-1.26, 8.75, 13.0], [-2.53, 6.69, 13.72], [-1.26, 10.82, 14.43], [-2.53, 8.76, 15.21], [-1.26, 6.7, 15.91], [-2.53, 10.82, 16.61], [-1.26, 8.76, 17.44], [-2.53, 6.71, 18.08], [-1.26, 10.82, 18.78], [-2.53, 8.8, 19.75], [-1.26, 6.68, 20.19], [-1.26, 10.53, 21.17], [-1.27, 8.29, 22.14], [-2.49, 12.38, 22.32], [-2.51, 10.12, 23.32], [-2.54, 7.91, 24.48], [-1.27, 9.88, 25.45], [-2.49, 11.91, 26.21], [-1.27, 7.78, 26.8], [-2.53, 9.82, 27.63], [-1.27, 11.89, 28.38], [-2.53, 7.76, 29.04], [-1.27, 9.82, 29.82], [-2.52, 11.89, 30.57], [-1.26, 7.77, 31.26], [-2.53, 9.83, 32.02], [-1.26, 11.9, 32.76], [-2.53, 7.77, 33.47], [-1.26, 9.84, 34.23], [-2.53, 11.9, 34.95], [-1.26, 7.78, 35.66], [-2.53, 9.85, 36.44], [-1.26, 11.91, 37.13], [-2.53, 7.79, 37.84], [-1.26, 9.85, 38.67], [-2.53, 11.91, 39.3], [-1.26, 7.8, 40.01], [0.0, 2.33, 2.03], [1.27, 0.38, 2.96], [0.0, 4.48, 3.26], [1.27, 2.51, 4.22], [0.0, 0.46, 5.04], [1.27, 4.59, 5.58], [0.0, 2.55, 6.42], [1.27, 0.48, 7.18], [0.0, 4.61, 7.83], [1.27, 2.55, 8.61], [0.0, 0.48, 9.35], [1.27, 4.62, 10.04], [0.0, 2.55, 10.8], [1.27, 0.49, 11.53], [0.0, 4.62, 12.24], [1.27, 2.56, 13.0], [0.0, 0.5, 13.72], [1.27, 4.62, 14.43], [0.0, 2.56, 15.21], [1.26, 0.5, 15.9], [0.0, 4.63, 16.61], [1.26, 2.57, 17.44], [-0.0, 0.52, 18.08], [1.26, 4.63, 18.78], [0.0, 2.62, 19.74], [1.25, 0.48, 20.2], [1.28, 4.33, 21.18], [1.26, 2.08, 22.15], [0.0, 6.18, 22.22], [-0.0, 3.87, 23.31], [1.24, 5.8, 24.24], [-0.04, 1.63, 24.47], [1.26, 3.65, 25.47], [-0.0, 5.7, 26.3], [1.25, 1.57, 26.8], [-0.0, 3.62, 27.66], [1.28, 5.7, 28.4], [-0.0, 1.57, 29.07], [1.27, 3.63, 29.83], [0.0, 5.7, 30.57], [1.26, 1.57, 31.27], [0.0, 3.64, 32.03], [1.26, 5.7, 32.76], [0.0, 1.58, 33.47], [1.27, 3.64, 34.23], [0.0, 5.71, 34.94], [1.26, 1.59, 35.66], [0.0, 3.65, 36.44], [1.26, 5.71, 37.13], [0.0, 1.6, 37.84], [1.26, 3.66, 38.67], [0.0, 5.71, 39.3], [1.26, 1.6, 40.01], [0.0, 8.52, 2.03], [1.27, 6.57, 2.96], [0.0, 10.68, 3.26], [1.27, 8.71, 4.22], [0.0, 6.65, 5.04], [1.27, 10.78, 5.58], [0.0, 8.74, 6.42], [1.27, 6.67, 7.18], [0.0, 10.8, 7.83], [1.27, 8.74, 8.61], [0.0, 6.68, 9.35], [1.27, 10.81, 10.04], [0.0, 8.75, 10.8], [1.26, 6.68, 11.53], [0.0, 10.81, 12.24], [1.26, 8.75, 13.0], [0.0, 6.69, 13.72], [1.26, 10.82, 14.43], [0.0, 8.76, 15.21], [1.27, 6.7, 15.9], [0.0, 10.82, 16.61], [1.26, 8.76, 17.44], [0.01, 6.71, 18.08], [1.26, 10.83, 18.78], [0.0, 8.8, 19.75], [1.28, 6.67, 20.21], [1.25, 10.52, 21.18], [1.27, 8.28, 22.15], [-0.04, 12.38, 22.31], [-0.02, 10.12, 23.32], [1.28, 11.99, 24.24], [0.0, 7.91, 24.48], [1.26, 9.84, 25.47], [-0.04, 11.91, 26.21], [1.27, 7.76, 26.8], [-0.0, 9.82, 27.63], [1.25, 11.89, 28.4], [0.0, 7.76, 29.04], [1.26, 9.82, 29.83], [-0.01, 11.89, 30.57], [1.26, 7.77, 31.27], [-0.0, 9.83, 32.02], [1.26, 11.9, 32.76], [-0.0, 7.77, 33.47], [1.26, 9.84, 34.23], [0.0, 11.9, 34.95], [1.26, 7.78, 35.66], [0.0, 9.85, 36.44], [1.26, 11.91, 37.13], [0.0, 7.79, 37.84], [1.26, 9.85, 38.67], [0.0, 11.91, 39.3], [1.26, 7.8, 40.01], [2.53, 8.52, 2.03], [3.8, 6.57, 2.96], [2.53, 10.68, 3.26], [3.8, 8.71, 4.22], [2.53, 6.65, 5.04], [3.8, 10.78, 5.58], [2.53, 8.74, 6.42], [3.8, 6.67, 7.18], [2.53, 10.8, 7.83], [3.8, 8.74, 8.61], [2.53, 6.68, 9.35], [3.8, 10.81, 10.04], [2.53, 8.75, 10.8], [3.79, 6.68, 11.53], [2.53, 10.81, 12.24], [3.79, 8.75, 13.0], [2.53, 6.69, 13.72], [3.79, 10.82, 14.43], [2.53, 8.76, 15.21], [3.79, 6.7, 15.9], [2.53, 10.82, 16.61], [3.79, 8.76, 17.44], [2.53, 6.71, 18.08], [3.79, 10.83, 18.76], [2.53, 8.81, 19.74], [3.79, 6.66, 20.21], [3.8, 10.53, 21.15], [3.79, 8.29, 22.12], [2.53, 12.37, 22.22], [2.53, 10.06, 23.31], [3.79, 12.0, 24.25], [2.56, 7.82, 24.48], [3.79, 9.82, 25.47], [2.52, 11.89, 26.3], [3.79, 7.77, 26.82], [2.52, 9.81, 27.66], [3.79, 11.89, 28.42], [2.53, 7.76, 29.07], [3.79, 9.82, 29.85], [2.52, 11.9, 30.57], [3.79, 7.76, 31.28], [2.52, 9.83, 32.03], [3.79, 11.9, 32.75], [2.53, 7.77, 33.47], [3.79, 9.84, 34.23], [2.53, 11.9, 34.94], [3.79, 7.78, 35.66], [2.53, 9.85, 36.44], [3.79, 11.91, 37.13], [2.53, 7.79, 37.84], [3.79, 9.85, 38.67], [2.53, 11.91, 39.3], [3.79, 7.8, 40.01]], "top_of_the_easiest_route_A": [[-1.26, 10.34, 0.87], [-2.53, 6.25, 0.92], [-2.53, 9.82, 40.98], [-1.26, 11.95, 41.42], [-1.26, 8.12, 42.4], [1.26, 4.15, 0.87], [0.0, 0.06, 0.92], [0.0, 3.63, 40.98], [1.26, 5.76, 41.42], [1.26, 1.93, 42.4], [1.26, 10.34, 0.87], [0.0, 6.25, 0.92], [0.0, 9.82, 40.98], [1.26, 11.95, 41.42], [1.26, 8.12, 42.4], [3.79, 10.34, 0.87], [2.53, 6.25, 0.92], [2.53, 9.82, 40.98], [3.79, 11.95, 41.42], [3.79, 8.12, 42.4], [-2.53, 8.52, 2.03], [-1.26, 6.57, 2.96], [-2.52, 10.68, 3.25], [-1.26, 8.71, 4.22], [-2.52, 6.66, 5.04], [-1.26, 10.78, 5.58], [-2.53, 8.75, 6.41], [-1.26, 6.68, 7.17], [-2.53, 10.81, 7.82], [-1.26, 8.76, 8.6], [-2.53, 6.69, 9.34], [-1.26, 10.82, 10.03], [-2.53, 8.76, 10.79], [-1.27, 6.7, 11.52], [-2.53, 10.83, 12.22], [-1.27, 8.77, 13.0], [-2.53, 6.71, 13.72], [-1.26, 10.83, 14.4], [-2.53, 8.78, 15.24], [-1.27, 6.72, 15.9], [-2.54, 10.87, 16.55], [-1.29, 8.86, 17.54], [-2.53, 6.69, 18.06], [-2.53, 8.56, 19.86], [-1.23, 6.53, 20.15], [-1.24, 10.38, 21.04], [-1.26, 8.16, 22.14], [-2.53, 12.23, 22.12], [-2.53, 10.0, 23.24], [-1.28, 11.96, 24.18], [-2.53, 7.85, 24.5], [-1.27, 9.83, 25.45], [-2.53, 11.9, 26.27], [-1.27, 7.77, 26.82], [-2.53, 9.81, 27.65], [-1.27, 11.89, 28.41], [-2.53, 7.76, 29.06], [-1.27, 9.82, 29.84], [-2.53, 11.89, 30.58], [-1.27, 7.76, 31.28], [-2.53, 9.83, 32.03], [-1.26, 11.9, 32.76], [-2.53, 7.77, 33.47], [-1.26, 9.84, 34.23], [-2.53, 11.9, 34.95], [-1.26, 7.78, 35.66], [-2.53, 9.84, 36.44], [-1.26, 11.9, 37.14], [-2.53, 7.78, 37.84], [-1.26, 9.85, 38.67], [-2.53, 11.9, 39.3], [-1.26, 7.8, 40.01], [0.0, 2.33, 2.03], [1.27, 0.38, 2.96], [0.0, 4.49, 3.25], [1.27, 2.52, 4.22], [0.0, 0.46, 5.04], [1.27, 4.59, 5.58], [0.0, 2.56, 6.41], [1.27, 0.48, 7.17], [0.0, 4.62, 7.82], [1.27, 2.56, 8.6], [0.0, 0.5, 9.34], [1.26, 4.63, 10.03], [0.0, 2.57, 10.8], [1.27, 0.51, 11.52], [-0.0, 4.64, 12.23], [1.27, 2.57, 13.0], [0.01, 0.52, 13.7], [1.26, 4.64, 14.4], [0.02, 2.59, 15.21], [1.26, 0.53, 15.9], [0.03, 4.65, 16.62], [1.28, 2.68, 17.55], [0.0, 0.52, 18.02], [2.56, 4.57, 18.94], [-0.02, 2.48, 19.74], [1.23, 0.34, 20.16], [1.24, 4.19, 21.03], [1.25, 1.97, 22.14], [0.02, 6.05, 22.15], [0.0, 3.81, 23.26], [1.27, 5.77, 24.18], [-0.01, 1.66, 24.51], [1.26, 3.64, 25.45], [0.0, 5.7, 26.27], [1.26, 1.58, 26.82], [-0.0, 3.62, 27.65], [1.26, 5.7, 28.41], [-0.0, 1.57, 29.06], [1.26, 3.63, 29.84], [-0.0, 5.7, 30.58], [1.26, 1.57, 31.28], [-0.0, 3.64, 32.03], [1.26, 5.7, 32.76], [0.0, 1.58, 33.48], [1.26, 3.64, 34.23], [0.0, 5.71, 34.95], [1.26, 1.58, 35.66], [0.0, 3.65, 36.44], [1.26, 5.71, 37.14], [0.0, 1.59, 37.84], [1.26, 3.66, 38.67], [0.0, 5.71, 39.3], [1.27, 1.6, 40.01], [0.0, 8.52, 2.03], [1.27, 6.57, 2.96], [0.0, 10.68, 3.25], [1.27, 8.71, 4.22], [0.0, 6.66, 5.04], [1.27, 10.78, 5.58], [0.0, 8.75, 6.41], [1.27, 6.68, 7.17], [0.0, 10.81, 7.82], [1.27, 8.76, 8.6], [-0.0, 6.69, 9.34], [1.27, 10.82, 10.04], [-0.0, 8.76, 10.8], [1.26, 6.7, 11.52], [0.0, 10.83, 12.23], [1.26, 8.77, 13.0], [-0.01, 6.71, 13.7], [1.26, 10.84, 14.44], [-0.02, 8.78, 15.21], [1.25, 6.72, 15.85], [-0.04, 10.84, 16.62], [1.24, 8.77, 17.39], [-0.01, 6.71, 18.02], [1.2, 10.76, 18.75], [0.02, 8.67, 19.74], [1.28, 6.5, 20.07], [1.27, 10.38, 21.13], [1.27, 8.15, 22.13], [-0.02, 12.24, 22.15], [-0.01, 10.0, 23.26], [1.26, 11.96, 24.19], [-0.0, 7.85, 24.51], [1.26, 9.83, 25.46], [-0.01, 11.9, 26.27], [1.26, 7.77, 26.82], [-0.01, 9.81, 27.65], [1.26, 11.89, 28.41], [-0.0, 7.76, 29.06], [1.26, 9.82, 29.84], [-0.0, 11.89, 30.58], [1.26, 7.76, 31.28], [-0.0, 9.83, 32.03], [1.26, 11.9, 32.76], [-0.0, 7.77, 33.48], [1.26, 9.84, 34.23], [0.0, 11.9, 34.95], [1.26, 7.78, 35.66], [0.0, 9.84, 36.44], [1.26, 11.9, 37.13], [0.0, 7.79, 37.84], [1.26, 9.85, 38.67], [0.0, 11.9, 39.3], [1.27, 7.8, 40.01], [2.53, 8.52, 2.03], [3.8, 6.57, 2.96], [2.53, 10.68, 3.25], [3.8, 8.71, 4.22], [2.53, 6.66, 5.04], [3.8, 10.78, 5.58], [2.53, 8.75, 6.41], [3.8, 6.68, 7.17], [2.53, 10.81, 7.82], [3.79, 8.76, 8.6], [2.53, 6.69, 9.34], [3.79, 10.82, 10.04], [2.53, 8.76, 10.8], [3.8, 6.7, 11.52], [2.53, 10.83, 12.24], [3.8, 8.77, 13.0], [2.53, 6.71, 13.69], [3.79, 10.84, 14.44], [2.53, 8.77, 15.19], [3.8, 6.72, 15.85], [2.52, 10.83, 16.62], [3.82, 8.77, 17.39], [2.53, 6.76, 17.97], [3.85, 10.76, 18.75], [2.53, 8.71, 19.68], [3.78, 6.51, 20.08], [3.78, 10.38, 21.12], [3.78, 8.15, 22.13], [2.53, 12.26, 22.17], [2.53, 9.99, 23.28], [3.8, 11.96, 24.19], [2.52, 7.85, 24.51], [3.79, 9.83, 25.46], [2.52, 11.9, 26.27], [3.79, 7.77, 26.82], [2.52, 9.82, 27.65], [3.79, 11.89, 28.41], [2.53, 7.76, 29.07], [3.79, 9.82, 29.84], [2.53, 11.89, 30.58], [3.79, 7.76, 31.28], [2.53, 9.83, 32.03], [3.79, 11.9, 32.76], [2.53, 7.77, 33.48], [3.79, 9.84, 34.23], [2.53, 11.9, 34.95], [3.79, 7.78, 35.66], [2.53, 9.84, 36.44], [3.79, 11.9, 37.13], [2.53, 7.79, 37.84], [3.79, 9.85, 38.67], [2.53, 11.9, 39.3], [3.79, 7.8, 40.01]]}, "notes_on_the_results": {"doubts": ["For the Cu interstitial, at the boundary: at its highest point along [1-10] the two sides have sheared by 0.5 Å, which one defect couldn't do to a wide boundary, so that barrier may depend on the cell's width.", "For the Cu interstitial, at the boundary: at its highest point along [11-1] the two sides have sheared by 0.4 Å, which one defect couldn't do to a wide boundary, so that barrier may depend on the cell's width."]}, "run_times": ["search for forms and paths on the learned potential PET-MAD, 2 runs (231 to 233 atoms): 965 to 2,970 s each on 16 vCPUs (AMD EPYC, Intel Xeon).", "r²SCAN relaxations of forms, paths and saddles in the DFT code, 36 runs (231 to 233 atoms): 62 to 4,565 s each on 16 vCPUs (AMD EPYC, Intel Xeon).", "search for forms and paths on the learned potential PET-MAD, 21 runs (107 to 233 atoms): 2 to 1,938 s each on 8 vCPUs (AMD EPYC).", "r²SCAN single point, with a search for lower electronic states, in the DFT code, 23 runs (107 to 233 atoms): 30 to 116 s each on one H200.", "PBEsol stresses of the perfect crystal, for its lattice, in the DFT code (1 atoms): 4 s on 16 vCPUs (AMD EPYC).", "PBEsol single point, with a search for lower electronic states, in the DFT code, 11 runs (231 to 233 atoms): 38 to 45 s each on one H200.", "RPBE stresses of the perfect crystal, for its lattice, in the DFT code (1 atoms): 5 s on 16 vCPUs (AMD EPYC).", "RPBE single point, with a search for lower electronic states, in the DFT code, 11 runs (231 to 233 atoms): 39 to 46 s each on one H200.", "r²SCAN relaxations of forms, paths and saddles in the DFT code, 5 runs (107 to 109 atoms): 63 to 643 s each on 8 vCPUs (AMD EPYC).", "PBEsol single point, with a search for lower electronic states, in the DFT code, 5 runs (107 to 109 atoms): 311 to 353 s each on 8 vCPUs (AMD EPYC).", "RPBE single point, with a search for lower electronic states, in the DFT code, 5 runs (107 to 109 atoms): 325 to 378 s each on 8 vCPUs (AMD EPYC).", "r²SCAN single point, with a search for lower electronic states, in the DFT code (109 atoms): 38 s on one H100.", "r²SCAN single point, with a search for lower electronic states, in the DFT code (108 atoms): 371 s on 16 vCPUs (AMD EPYC)."]}